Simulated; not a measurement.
{"formula": "KCuBr3", "space_group": "P2_1/c", "property": "magnetic ground state among collinear orders", "method": {"name": "r²SCAN+rVV10", "program": "dft", "known_error": "On insulators without a U in our tests, it told rightly whether a magnet has a net moment or is an antiferromagnet in 124 of 135, missed measured ordered moments by 0.4 μB on average, and gave an order to 9 of 22 that really have none. Its competing phases and elements may have used any of our builds. Put on one zero, their energies agreed within 0.13 meV per atom in nine of ten, but about one magnetic run in fifty ended in another state."}, "notes": ["The moments are spins alone, and a site's is that within a sphere whose radius is about 0.4 of its atom's shortest bond.", "A label such as Br1 counts that element's sites, in the structure's order.", "Without a U, the gap in r²SCAN+rVV10 of a compound with moments on an open d shell can be several times too narrow."], "caution": "Some of these results are doubtful; see the notes after them.", "structure": {"cell": {"a": 4.173, "b": 14.413, "c": 9.119, "beta": 96.82}, "sites": [["K", "4e", 0.2707, 0.1704, 0.0614], ["Cu", "4e", 0.259, 0.5501, 0.8396], ["Br", "4e", 0.2289, 0.7029, 0.7327], ["Br", "4e", 0.1961, 0.5074, 0.3267], ["Br", "4e", 0.3126, 0.1002, 0.4659]], "relaxed_in": "r²SCAN+rVV10", "starting_structure": "a guess, made by putting other elements into another crystal's structure, and relaxing or resizing it with learned potentials"}, "values": {"magnetic_order": "antiferromagnetic", "kind_of_order_is_decided_in_this_method": true, "net_moment_μB_per_formula_unit": 0.0, "site_moments_μB": {"Cu": [0.49, -0.49], "Br1": [0.07, -0.07], "Br2": [0.07, -0.07]}, "list_of_orders": [{"order": "the ground state's order (spins opposed in all of the Cu–Cu pairs at 3.62 Å, all at 4.12 Å, all at 6.51 Å and all at 7.36 Å)", "energy_meV_per_magnetic_atom": -9.8}, {"order": "spins opposed in all of the Cu–Cu pairs at 3.62 Å, none at 4.12 Å, none at 6.51 Å and none at 7.36 Å", "energy_meV_per_magnetic_atom": -9.5}, {"order": "spins opposed in all of the Cu–Cu pairs at 3.62 Å, all at 4.12 Å, all at 6.51 Å and none at 7.36 Å", "energy_meV_per_magnetic_atom": -7.1}, {"order": "spins opposed in all of the Cu–Cu pairs at 3.62 Å, all at 4.12 Å, none at 6.51 Å and half at 7.36 Å", "energy_meV_per_magnetic_atom": -6.9}, {"order": "parallel spins", "energy_meV_per_magnetic_atom": 0}]}, "ground_state": {"method": "r²SCAN+rVV10", "program": "dft", "energy_above_hull_meV_per_atom": 0}, "notes_on_the_results": {"notes": ["By their coarse meshes of k-points, the list's energies can be several meV off.", "Learned potentials relaxed some other structures of this formula and put them higher, and DFT didn't calculate them, so one may still be lower.", "Spins are opposed in all of the Cu–Cu pairs at 3.64 Å and in all at 4.10 Å. The spins form alternating (110) layers, 1.6 to 2.4 Å apart.", "This is the lowest state found from 19 collinear starts. The list's distances and energies, per Cu, are from rougher runs with fewer k-points, on the structure relaxed from parallel spins. With the two compared states relaxed and with the full k-points, this state lies 11.0 meV per Cu below parallel spins. The list leaves out further states, from −6.2 up."]}}